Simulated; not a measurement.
{"title": "Diffusion of B through Ni, as an interstitial", "series": ["B in elemental metals, between the sites", "Light impurities in Ni, between the sites"], "method": "Plane-wave PAW DFT in VASP 6.6.1, in a neutral periodic cell of the ideal crystal, of fixed size, with no spin–orbit coupling. The crystal is treated as wholly ferromagnetic, even above its Curie point, and RPBE leads since r²SCAN overstates such metals' magnetism. No other magnetic order was tried. The learned potentials PET-OMat-S 1.0 and PET-MAD-S 1.6 proposed structures and shaped the optimiser's steps, and give none of the values. RPBE relaxed them with quicker settings: a coarse 2×2×2 k-mesh, a smearing of 0.2 eV, a cutoff of 400 eV, and softer PAW datasets, some with fewer semicore shells. Those also gave the guest's force constants, by central differences with the host held still. Its final energies are single points at 500 eV, with the recommended or harder datasets, on a 6×6×6 mesh in the coarse mesh's density (Harris's energy), extrapolated from a smearing of 0.1 eV to none. For those each structure was given any symmetry that it had within 0.1 Å, and stretched to those datasets' lattice, which was relaxed at 800 eV. r²SCAN and PBEsol gave single points at those structures on the coarse mesh, stretched to each one's own lattice, and take RPBE's correction for the mesh and its force constants. Each relaxed its own gases and elements.", "search": "Between them the potentials found 4 forms and tried 20 paths. RPBE's runs on those that could matter numbered 2 for single points, 1 for relaxations and 1 for searches for saddles. Each new saddle that converged was followed down to its ends. Twenty random cases were searched again, harder and from another seed but with the same potentials. They gave no path that was over 0.02 eV (1%) lower. The guest may push out a host atom that stays near, but the crystal has no other defect. In a real film, grain boundaries are often much faster than the lattice.", "definitions": "A migration barrier is the highest saddle of the lowest path found on which the guest can travel without end in those directions, over its lowest form. Directions are on the conventional cell's three axes. The diffusivity is a lone interstitial's, from harmonic transition-state theory for each hop found, summed over the crystal's network of them. It counts only the guest's own vibrations, and leaves out the host's, tunnelling, recrossing, expansion, melting and changes of phase. The theory fails where a barrier is under a few kT, and an error of 0.1 eV is 0.75 decades at 400 °C. The activation energy and D₀ are those of the tangent to ln D against 1/kT. The permeability is the interstitials' steady flux times a film's thickness, with 1 bar of each named gas on one side and no guest on the other. It assumes a dilute solution, surfaces in equilibrium with the gases, and that no compound of the guest forms, so under a reactive gas it's only a coefficient, to be scaled down to the guest's real activity. A relaxation volume is the defect's swelling of the crystal at a fixed shape: the rise in the cell's pressure times its volume, over the bulk modulus for an even scaling of the perfect crystal. A free crystal's can differ much where the crystal is anisotropic or its atoms shift under pressure, and a small one even in sign. The strain energy is roughly what the even swelling would release, and hasn't been taken off.", "known_errors": "The main method was set against measurements of B, C, N or O in metals, few of which are the metals of chips: 17 activation energies were off by 11% on average (0.16 eV, at worst 0.59, and 8 too high), and their changes between hosts by 43%, with the right sign in 26 of the 27 large ones; 14 diffusivities were off by 1.3 decades on average (at worst 2.8, and 2 too high). That missed our marks for the diffusivities. Any other quantity here is unchecked. In tests, a still finer mesh moved barriers by up to 0.04 eV (3%) in eight cases, harder datasets at 600 eV by up to 0.01 eV (1%) in six, and a self-consistent density by as much in five. The fine mesh's own correction can be 0.2 eV (about 10%), so the path that the coarse one chose may not be quite the lowest. The cell's size wasn't tested. Relaxation volumes come from the coarse mesh, and were up to 12% off for five interstitials, and probably about 20% for copper's vacancy, though one doubtful test gave 50%. A hop that seemed to lie well under the highest had only one single point, which can miss its top.", "host": {"name": "Ni", "structure": "face-centred cubic", "space_group": "Fm-3m (225)", "RPBE lattice constants, Å": [3.554, 3.554, 3.554], "RPBE bulk modulus, under a uniform stretch with no relaxation, GPa": 175, "supercell": "108 sites, about 10 Å or more from their images", "moment, μB per atom": {"RPBE": 0.66, "r²SCAN": 0.73, "PBEsol": 0.61}}, "traps": "In RPBE, a vacancy binds this guest by 0.71 eV. Such traps lower the effective diffusivity, but not the steady permeation by interstitials.", "values": {"migration barrier in all three dimensions, eV": {"static": {"RPBE": 1.38, "r²SCAN": 1.51, "PBEsol": 1.51}, "with zero-point energies": {"RPBE": 1.35, "r²SCAN": 1.48, "PBEsol": 1.47}}, "agreement": "RPBE, r²SCAN and PBEsol put the lowest static barrier from 1.38 to 1.51 eV, a spread of 9% of RPBE's value.", "diffusivity": {"log₁₀ D, with D in m²/s": {"100 °C": {"RPBE": -24.2, "r²SCAN": -26.0, "PBEsol": -25.9}, "400 °C": {"RPBE": -15.9, "r²SCAN": -16.9, "PBEsol": -16.9}, "800 °C": {"RPBE": -12.1, "r²SCAN": -12.7, "PBEsol": -12.7}}, "activation energy at 400 °C, eV": {"RPBE": 1.38, "r²SCAN": 1.51, "PBEsol": 1.5}, "log₁₀ D₀ at 400 °C, with D₀ in m²/s": {"RPBE": -5.6, "r²SCAN": -5.6, "PBEsol": -5.6}}, "log₁₀ of the permeability, in atoms m⁻¹ s⁻¹": {"under B₂H₆ and H₂": {"100 °C": {"RPBE": 8.5, "r²SCAN": 1.5, "PBEsol": 7.6}, "400 °C": {"RPBE": 17.4, "r²SCAN": 13.5, "PBEsol": 16.9}, "800 °C": {"RPBE": 21.6, "r²SCAN": 19.2, "PBEsol": 21.3}}}}, "the lowest form, in RPBE": {"form": "The guest lies 1.78 Å from the nearest site, which is one of Ni.", "guest's nearest atoms' distances, Å": {"Ni": [1.91, 1.91, 1.91, 1.91, 1.91, 1.91]}, "guest's Bader charge, e": -0.09, "guest's Bader volume, Å³": 6.4, "guest's moment, μB": -0.03, "change in the cell's moment, μB": -2.3, "quanta of the guest's vibrations, meV": [78, 78, 78], "relaxation volume, Å³": 8.5, "strain energy of the fixed cell, eV": 0.03, "atoms around the guest (x y z from it, Å)": "Ni 0.00 0.00 -1.91; Ni 0.00 0.00 1.91; Ni -1.91 0.00 0.00; Ni 1.91 0.00 0.00; Ni 0.00 -1.91 0.00; Ni 0.00 1.91 0.00; Ni -1.79 -1.79 -1.79; Ni -1.79 1.79 -1.79; Ni 1.79 -1.79 -1.79; Ni 1.79 1.79 -1.79; Ni -1.79 -1.79 1.79; Ni -1.79 1.79 1.79; Ni 1.79 -1.79 1.79; Ni 1.79 1.79 1.79"}, "the highest saddle for travel in all three dimensions, in RPBE": {"on a hop in which": "the guest moves 2.51 Å", "form": "The guest lies 1.26 Å from the nearest site, which is one of Ni.", "guest's nearest atoms' distances, Å": {"Ni": [1.76, 1.76, 2.1, 2.1, 2.1, 2.1]}, "guest's Bader charge, e": 0.11, "guest's Bader volume, Å³": 6.4, "guest's moment, μB": -0.03, "change in the cell's moment, μB": -2.6, "quanta of the guest's vibrations across the path, meV": [47, 118], "relaxation volume, Å³": 10.4, "strain energy of the fixed cell, eV": 0.05, "atoms around the guest (x y z from it, Å)": "Ni 1.24 -1.24 0.00; Ni -1.24 1.24 0.00; Ni 0.86 0.86 -1.71; Ni -0.86 -0.86 -1.71; Ni 0.86 0.86 1.71; Ni -0.86 -0.86 1.71; Ni -2.68 -0.86 0.00; Ni 2.68 0.86 0.00; Ni 0.86 2.68 0.00; Ni -0.86 -2.68 0.00; Ni -2.73 0.93 -1.83; Ni 2.73 -0.93 -1.83; Ni 0.93 -2.73 -1.83; Ni -0.93 2.73 -1.83; Ni -2.73 0.93 1.83; Ni 2.73 -0.93 1.83; Ni 0.93 -2.73 1.83; Ni -0.93 2.73 1.83"}, "path": {"about": "These hops can be repeated without end, with any steps between forms that differ by under 0.35 Å, which are taken to have no barrier and aren't listed. Energies here are RPBE's with the quicker settings, which can be 0.1 eV or more off, over form A, which is the lowest. A form with no energy wasn't fully relaxed in DFT, and its shape may be a learned potential's.", "forms": {"A": {"energy, eV": 0.0, "form": "The guest lies 1.78 Å from the nearest site, which is one of Ni.", "guest's nearest atoms' distances, Å": {"Ni": [1.91, 1.91, 1.91, 1.91, 1.91, 1.91]}}}, "hops": [{"from": "A", "to": "A", "in which": "the guest moves 2.51 Å", "top, eV": 1.39}]}, "run_times": ["a perfect crystal, relaxed in r²SCAN in VASP, 3 runs (1 to 12 atoms): 64 to 417 s each on 32 vCPUs (AMD EPYC, Intel Xeon).", "a perfect crystal, relaxed in PBEsol in VASP, 3 runs (1 to 12 atoms): 43 to 209 s each on 32 vCPUs (AMD EPYC, Intel Xeon).", "a perfect crystal, relaxed in RPBE in VASP, 4 runs (1 to 12 atoms): 54 to 324 s each on 32 vCPUs (AMD EPYC).", "a reference gas, relaxed in r²SCAN in VASP, with its vibrations, 2 runs (2 to 8 atoms): 197 to 926 s each on 16 vCPUs (AMD EPYC).", "a reference gas, relaxed in PBEsol in VASP, with its vibrations, 2 runs (2 to 8 atoms): 195 to 347 s each on 16 vCPUs (AMD EPYC).", "a reference gas, relaxed in RPBE in VASP, with its vibrations, 2 runs (2 to 8 atoms): 90 to 338 s each on 16 vCPUs (AMD EPYC).", "single points in RPBE in VASP, with Bader charges by critic2, and RPBE's levels on the fine mesh, 3 runs (108 to 109 atoms): 2,336 to 5,788 s each on 32 vCPUs (AMD EPYC, Intel Xeon).", "a r²SCAN single point in VASP, on the coarse mesh, 3 runs (108 to 109 atoms): 4,050 to 9,717 s each on 16 vCPUs (AMD EPYC, Intel Xeon).", "a PBEsol single point in VASP, on the coarse mesh, 3 runs (108 to 109 atoms): 2,035 to 2,542 s each on 16 vCPUs (AMD EPYC).", "a search for forms and paths with the learned potential PET-OMat-S 1.0, which only proposes structures (109 atoms): 222 s on 8 vCPUs (AMD EPYC).", "a search for forms and paths with the learned potential PET-MAD-S 1.6, which only proposes structures (109 atoms): 903 s on 8 vCPUs (AMD EPYC).", "the choice of the next runs, with any further paths from the learned potential PET-OMat-S 1.0, 3 runs: 1 to 2 s each on 4 vCPUs (AMD EPYC, Intel Xeon).", "a RPBE single point in VASP, to screen a proposed structure, 2 runs (109 atoms): 1,076 to 1,710 s each on 16 vCPUs (AMD EPYC).", "a RPBE relaxation in VASP, with the guest's force constants (109 atoms): 2,530 s on 32 vCPUs (Intel Xeon).", "a RPBE search for a saddle in VASP, with the guest's force constants and a descent to its ends (109 atoms): 5,349 s on 32 vCPUs (AMD EPYC)."]}